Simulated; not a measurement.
{"material": "amorphous Sb₂₅Se₇₅", "family": "chalcogenide glasses", "design": {"Ge": 0, "As": 0, "Sb": 25, "Si": 0, "Ga": 0, "chalcogens": {"Se": 100}}, "nominal_atomic_percent": {"Sb": 25, "Se": 75.0}, "method": "One small cell of this glass. Two learned potentials were used, both NEPs fitted to r²SCAN-D3. The second is the first, fitted further with 1,739 structures of Sb with S, Se or Te. The second quenched this cell from the melt, at the density of its own larger glasses. The first's quench, which is also among the runs, only gave the glass's own record its density. r²SCAN-D3 in the DFT code relaxed the atoms without spin, with the volume held, and HSE06 was run on the result. A gap lies between a cell's highest filled and lowest empty levels at Γ. The gap without tail states leaves about four orbitals per hundred atoms out of each band. The formation energy is from the elements' crystals, with no correction. The quench is many orders of magnitude faster than any real melt's, and the glass has no hydrogen or pores, so a deposited film may be denser or lighter. This composition may crystallise or unmix when it is really melted. The potentials' structures are approximate, which can leave the gaps a little too narrow, and the second's haven't been compared with measurements. No glass with Sb and without Ge was compared with measurements.", "check_against_measurements": "None of these values has been checked against measurements.", "atoms_in_the_cell": {"Sb": 20, "Se": 60}, "shows_crystalline_order": false, "formation_energy_ev_per_atom": -0.081, "r2scan_gap_ev": null, "r2scan_gap_without_tail_states_ev": 1.53, "hse06_gap_ev": null, "hse06_gap_without_tail_states_ev": 1.981, "relaxation": {"converged": true, "largest_force_left_ev_per_angstrom": 0.048}, "structure_from_the_learned_potential": {"cubic_cell_side_angstrom": 13.539, "positions_angstrom": {"Sb": [[9.349, 4.024, 8.692], [11.325, 4.797, 4.618], [0.495, 2.116, 4.533], [2.894, 4.224, 12.129], [10.226, 0.391, 6.034], [11.418, 11.221, 3.877], [7.312, 0.471, 8.604], [2.194, 1.453, 9.756], [5.985, 9.887, 7.758], [4.641, 8.527, 3.528], [4.025, 3.148, 6.004], [12.295, 11.496, 13.102], [2.553, 0.793, 13.263], [1.205, 5.361, 2.086], [8.521, 7.129, 4.261], [4.057, 8.961, 13.209], [9.537, 10.542, 9.139], [9.984, 0.984, 11.577], [4.743, 12.301, 10.781], [7.23, 11.096, 3.366]], "Se": [[0.115, 10.22, 9.078], [1.34, 10.087, 5.521], [0.33, 8.064, 13.021], [10.13, 13.434, 3.462], [9.022, 3.472, 4.361], [9.911, 3.078, 1.217], [3.248, 4.471, 8.909], [10.333, 9.287, 11.392], [13.165, 5.156, 8.94], [6.28, 6.15, 6.503], [1.505, 7.737, 5.127], [1.863, 4.259, 5.078], [12.242, 2.976, 6.264], [8.073, 12.481, 6.645], [2.045, 9.911, 7.766], [6.75, 6.914, 11.704], [12.13, 7.022, 9.899], [4.757, 13.345, 8.38], [10.435, 7.303, 2.371], [10.243, 6.65, 6.167], [6.297, 1.715, 1.422], [6.633, 9.023, 1.869], [0.791, 2.672, 11.629], [2.682, 8.783, 1.85], [5.159, 6.549, 13.383], [4.115, 12.359, 0.785], [4.619, 7.724, 7.077], [4.049, 1.161, 4.266], [4.414, 2.04, 11.837], [9.848, 11.825, 0.52], [7.527, 3.473, 10.533], [7.963, 8.53, 8.728], [13.414, 5.784, 13.334], [9.311, 6.582, 0.425], [4.595, 9.838, 9.993], [6.084, 5.295, 10.143], [13.297, 7.429, 3.624], [8.152, 4.624, 0.958], [4.85, 10.964, 4.445], [7.875, 12.178, 10.438], [8.074, 3.092, 6.525], [13.294, 13.397, 1.152], [6.312, 13.092, 0.509], [0.259, 12.072, 3.044], [12.047, 13.025, 11.044], [5.321, 5.026, 4.659], [1.708, 6.079, 8.34], [1.775, 0.468, 6.437], [12.959, 3.486, 2.332], [8.748, 10.041, 12.929], [3.05, 3.621, 1.148], [12.192, 8.614, 8.142], [2.045, 12.659, 11.145], [11.801, 11.875, 6.348], [10.596, 1.787, 9.146], [6.325, 1.182, 3.709], [8.536, 9.598, 5.111], [11.088, 3.114, 12.71], [0.226, 0.567, 8.197], [2.162, 8.087, 11.583]]}}, "structure_relaxed_by_dft": {"cubic_cell_side_angstrom": 13.539, "positions_angstrom": {"Sb": [[9.49, 4.072, 8.432], [11.291, 5.087, 4.552], [0.104, 2.079, 4.202], [2.992, 4.219, 12.186], [10.132, 0.592, 5.87], [11.301, 11.404, 3.811], [7.155, 0.396, 8.445], [2.356, 1.334, 9.834], [6.1, 9.73, 7.894], [4.477, 8.375, 3.716], [3.519, 2.841, 6.091], [12.457, 11.638, 12.987], [2.896, 0.745, 13.391], [1.031, 5.446, 1.881], [8.236, 7.041, 4.472], [4.272, 8.698, 13.35], [9.585, 10.595, 9.008], [9.893, 1.079, 11.529], [4.927, 12.189, 10.818], [7.065, 10.91, 3.638]], "Se": [[13.405, 10.437, 9.119], [1.422, 10.175, 5.759], [0.278, 8.113, 12.991], [10.31, 0.198, 3.286], [8.864, 3.715, 4.276], [9.757, 2.802, 0.885], [3.12, 4.077, 8.688], [10.664, 9.505, 11.215], [13.176, 5.285, 8.279], [6.086, 5.864, 6.709], [1.521, 7.846, 5.214], [1.834, 3.997, 4.569], [12.148, 3.02, 6.11], [7.937, 12.603, 6.406], [1.938, 10.109, 8.03], [6.907, 6.921, 11.829], [12.248, 6.873, 9.684], [4.691, 12.981, 8.31], [10.235, 7.281, 2.679], [10.045, 6.606, 6.337], [6.058, 1.865, 1.63], [6.622, 8.794, 2.157], [0.99, 2.474, 11.775], [2.706, 8.563, 1.848], [5.315, 6.229, 13.46], [4.67, 12.234, 0.595], [4.58, 7.678, 7.318], [4.561, 0.627, 4.814], [4.695, 2.139, 12.044], [10.069, 11.796, 0.509], [7.381, 3.667, 9.968], [8.105, 8.475, 8.987], [0.068, 5.771, 12.976], [9.3, 6.489, 0.635], [4.649, 9.729, 10.148], [6.206, 5.71, 9.962], [13.078, 7.553, 4.032], [8.104, 4.519, 0.958], [4.657, 10.856, 4.602], [7.915, 12.217, 10.336], [7.922, 3.397, 6.443], [13.285, 13.451, 1.135], [6.698, 13.432, 0.563], [0.175, 11.773, 2.722], [12.011, 13.198, 10.973], [4.93, 4.973, 4.895], [1.932, 6.003, 8.31], [1.732, 0.631, 6.365], [12.735, 3.641, 2.191], [9.235, 9.783, 13.023], [3.021, 3.834, 1.208], [12.063, 8.742, 8.205], [2.257, 12.611, 11.344], [11.853, 12.213, 6.241], [10.217, 1.583, 8.946], [6.55, 1.282, 3.879], [8.325, 9.479, 5.439], [10.998, 3.229, 12.488], [0.375, 0.786, 8.275], [2.192, 8.529, 11.711]]}}, "notes_on_the_results": {"why_null": "Values of r2scan_gap_ev and hse06_gap_ev that aren't known to be sound are left out."}, "run_times": ["the first learned potential's quench at 0.5 K/ps in LAMMPS, 4 melts to a run, 4 runs (400 atoms): 5,513 to 5,939 s each on 4 vCPUs (AMD EPYC).", "the second learned potential's quench at 0.5 K/ps in LAMMPS, 16 melts to a run: 7,850 s on 16 vCPUs (AMD EPYC).", "the second learned potential's quench of small cells in LAMMPS, 6 cells to a run: 116 s on 8 vCPUs (AMD EPYC).", "r²SCAN-D3 relaxation of the atoms in the DFT code, 6 cells to a run: 620 s on 16 vCPUs (Intel Xeon).", "HSE06 single point, 6 cells to a run: 194 s on 16 vCPUs (Intel Xeon).", "r²SCAN-D3 single point, 6 cells to a run: 44 s on 16 vCPUs (Intel Xeon)."]}